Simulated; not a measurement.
{"material": "I4₁/a SrMoO₄(001) on P-4m2 InGaP₂(001) [zincblende (100)]", "family": "junctions of semiconductors and insulators", "design": {"substrate": "InGaP2", "film": "SrMoO4", "fit": 1}, "method": "One abrupt interface between two stoichiometric slabs in vacuum, at 0 K, with the film strained to the substrate. Indices are on the axes of each space group's standard setting. Each crystal was relaxed beforehand in r²SCAN+rVV10 in VASP. The learned potential PET-MAD ranked its faces and endings, and with D3 chose the arrangement, and but for magnetic metals and some other magnets set the film's thinning and inner displacements and each slab's far face, which DFT holds as they are. r²SCAN+rVV10 in our DFT code (PAW, 480 eV, dipole correction) relaxed up to 6 Å on each side of the interface, and the same atoms of each slab alone, for up to three pairs of endings. The values are those of the pair with the highest work of separation less the cost of its two cuts, which is the potential's less what the bare slabs gain in DFT. Band edges are those of the unstrained bulk crystals in HSE06, plus any spin–orbit shift from r²SCAN in VASP, lined up by the atoms' potentials in each slab's middle, and followed to the interface along any field there.", "check_against_measurements": {"summary": "The valence offsets were compared with published measurements on 103 pairs, whatever face was measured, and the conduction offsets on 40, many of them derived from measured gaps. They were 0.91 and 0.93 eV off (root mean square). Half of the valence offsets were within 0.38 eV, but 19 missed by over 1 eV, and the worst by 3.9 eV. Sorted afterwards, those with a face that is said to be made neutral by a partly filled plane, or with a warning of a field, did no better than predicting no change, and those with a gap of over 6 eV were about 1.2 eV off. The work and the dipole are unchecked. About a fifth of the library was added after this comparison: most of its magnets, ordered alloys and semimetals, every crystal of over 24 atoms, and those with Pr, Nd or a noble gas.", "properties": {"valence offset": {"bar": "missed, with a mean error in a change of 0.92 eV, against a bar of 0.35 and 1.76 for predicting no change", "least_change_taken_as_resolved": "0.95 eV"}, "conduction offset": {"bar": "missed, with a mean error in a change of 0.70 eV, against a bar of 0.35 and 1.42 for predicting no change", "least_change_taken_as_resolved": "0.95 eV"}}}, "warnings": ["Under this face, InGaP₂'s ordered cell has planes with unlike shares of In and Ga, where a random alloy's are alike. So its bare levels and the values belong to this ordering and ending, and needn't be the alloy's.", "InGaP₂ is a small ordered cell, which stands for a crystal whose mixed atoms are usually disordered. Its gap and band edges may differ from a random one's by a few tenths of an eV.", "Nothing tests how far the two crystals would react in time, or whether this interface could be grown. Other faces, endings or oxygen contents can give very different values."], "caution": "Some of these results are doubtful; see the notes after them.", "substrate": {"formula": "InGaP2", "space_group": "P-4m2", "lattice_lengths_A": [3.985, 3.985, 5.709], "face": "(001)", "cells_in_the_ending": 2, "outer_planes_before_relaxing": "Ga, P₂ at 1.3 Å, In₂ at 2.9 Å", "on_the_relaxed_bare_face": "each element's outermost atom lies at a depth of 0.0 Å for Ga, 0.1 Å for P and 1.7 Å for In", "hse06_gap_eV": 1.78, "r2scan_rvv10_gap_without_spin_orbit_coupling_eV": 1.39, "spin_orbit_coupling_included": true, "bare_ionisation_energy_eV": 5.33, "bare_electron_affinity_eV": 3.55}, "film": {"formula": "SrMoO4", "space_group": "I4_1/a", "lattice_lengths_A": [5.392, 5.392, 11.893], "face": "(001)", "cells_in_the_ending": 1, "outer_planes_before_relaxing": "O₂, SrMo at 1.0 Å, O₂ at 2.0 Å, O₂ at 3.0 Å", "on_the_relaxed_bare_face": "each element's outermost atom lies at a depth of 0.0 Å for O, 1.0 Å for Mo and 1.0 Å for Sr", "note": "The lattice lengths are the unstrained crystal's, and the bare levels the strained film's.", "hse06_gap_eV": 5.18, "r2scan_rvv10_gap_without_spin_orbit_coupling_eV": 4.1, "spin_orbit_coupling_included": true, "bare_ionisation_energy_eV": 8.22, "bare_electron_affinity_eV": 3.03}, "fit": "1 cell of SrMoO₄(001) on 2 of InGaP₂(001), with [010] along [110], in 31.8 Å² and 74 atoms; the film is strained by +4.5% and +4.5% in the plane and −3.8% along its normal", "values": {"valence_offset_eV": -3.92, "conduction_offset_eV": -0.52, "work_of_separation_J_per_m2": 0.85, "shortest_distance_across_A": 2.06, "interface_dipole_eV": -1.04, "alignment": "staggered (type II), with the lower conduction edge in SrMoO₄ and the higher valence edge in InGaP₂"}, "standard_errors": {}, "definitions": {"valence_offset_eV": "The film's valence edge less the substrate's.", "conduction_offset_eV": "The film's conduction edge less the substrate's.", "work_of_separation_J_per_m2": "The energy to part the interface into two relaxed slabs, with the film still strained.", "shortest_distance_across_A": "The shortest distance between an atom of the substrate and one of the film.", "interface_dipole_eV": "How far joining raises the film's levels against the substrate's, from where a common vacuum level puts them."}, "search": ["the learned potential PET-MAD, with D3's dispersion, relaxed 32 placings of 2 pairs of endings, and has a work of separation of 0.95 J/m² for this one", "InGaP₂(001) is made neutral by a partly filled outer plane, and ends, before relaxing and in 2 cells of its face, in Ga, P₂ at 1.3 Å, In₂ at 2.9 Å", "SrMoO₄ ends, before relaxing and in one cell of its face, in O₂, SrMo at 1.0 Å, O₂ at 2.0 Å, O₂ at 3.0 Å", "InGaP₂'s indices are on its ordered cell's axes, and its (001) is the (100) face of its parent zincblende"], "other_endings": ["in the same DFT with InGaP₂ ending in In, P₂ at 1.5 Å, Ga₂ at 2.9 Å, which ranks 0.10 J/m² behind: valence offset −3.94 eV, conduction offset −0.54 eV, dipole −0.62 eV and work of separation 0.82 J/m², with a bare ionisation energy of 4.89 eV for InGaP₂ and O–In nearest across (its joined cell's furthest atom, of In, moved 0.98 Å)"], "bonding": "shortest distance across 2.06 Å (O–Ga, the film's atom first); contacts within 1.17 times their covalent radii and 0.7 Å of both atoms' shortest: O–Ga 6.3 per nm² at 2.06 Å, Sr–P 6.3 per nm² at 3.29 Å", "structure": {"cell_A": [[3.985, 3.985, 0.0], [-3.985, 3.985, 0.0], [0.0, 0.0, 56.0]], "symbols": "Ga P P In In P P Ga Ga P P In In P P Ga Ga P P In In P P Ga Ga P P In In P P Ga O O Sr Mo O O O O Sr Mo O O O O Sr Mo O O O O Sr Mo O O O O Sr Mo O O O O Sr Mo O O O O Sr Mo O O", "substrate_atoms": 32, "positions_from_the_learned_potential_A": [[-1.99, 5.98, 7.36], [1.99, 4.18, 7.45], [-1.99, 3.79, 7.45], [-0.0, 7.97, 9.09], [-0.0, 3.98, 9.09], [0.0, 5.97, 10.65], [-0.0, 1.99, 10.65], [1.99, 1.99, 11.94], [-1.99, 1.99, 11.94], [1.99, 3.98, 13.25], [-1.99, 3.98, 13.25], [0.0, 0.0, 14.8], [0.0, 3.98, 14.8], [0.0, 5.98, 16.35], [0.0, 1.99, 16.35], [1.99, 1.99, 17.65], [-1.99, 1.99, 17.65], [1.99, 3.98, 18.96], [-1.99, 3.98, 18.96], [0.0, 0.0, 20.51], [0.0, 3.98, 20.51], [0.0, 5.98, 22.06], [0.0, 1.99, 22.06], [1.99, 1.99, 23.36], [-1.99, 1.99, 23.36], [2.03, 3.99, 24.64], [-2.03, 3.98, 24.64], [0.0, 7.97, 26.29], [-0.0, 3.98, 26.14], [-0.2, 5.89, 27.77], [0.21, 2.07, 27.77], [2.0, 5.97, 28.36], [-0.21, 2.53, 48.63], [0.23, 5.4, 48.64], [0.01, 7.95, 47.64], [0.01, 3.96, 47.66], [-1.54, 4.28, 46.77], [1.56, 3.66, 46.77], [-0.51, 1.63, 45.81], [0.52, 6.3, 45.81], [-1.99, 5.96, 44.87], [2.0, 5.96, 44.86], [-1.62, 3.41, 43.89], [1.64, 4.51, 43.89], [-0.34, 6.49, 42.96], [0.36, 1.44, 42.96], [0.01, 3.96, 41.99], [0.01, 7.95, 42.0], [2.54, 4.32, 41.02], [-2.52, 3.62, 41.02], [-0.53, 5.61, 40.1], [0.55, 2.32, 40.1], [2.0, 5.96, 39.13], [-1.98, 5.96, 39.13], [2.35, 3.43, 38.16], [-2.33, 4.5, 38.16], [-0.34, 2.51, 37.24], [0.36, 5.42, 37.24], [0.01, 7.95, 36.27], [0.01, 3.96, 36.27], [-1.45, 4.32, 35.3], [1.46, 3.62, 35.3], [-0.52, 1.58, 34.34], [0.53, 6.36, 34.33], [-1.98, 5.96, 33.44], [2.0, 5.96, 33.41], [-1.58, 3.41, 32.43], [1.59, 4.53, 32.43], [-0.41, 6.54, 31.39], [0.43, 1.4, 31.4], [0.0, 3.98, 30.52], [0.0, 7.96, 30.43], [2.41, 4.45, 29.65], [-2.4, 3.51, 29.65]], "relaxed_positions_A": [[-1.99, 5.98, 7.36], [1.99, 4.18, 7.45], [-1.99, 3.79, 7.45], [-0.0, 7.97, 9.09], [-0.0, 3.98, 9.09], [0.0, 5.97, 10.65], [-0.0, 1.99, 10.65], [1.99, 1.99, 11.94], [-1.99, 1.99, 11.94], [1.99, 3.98, 13.25], [-1.99, 3.98, 13.25], [0.0, 0.0, 14.8], [0.0, 3.98, 14.8], [0.0, 5.98, 16.35], [0.0, 1.99, 16.35], [1.99, 1.99, 17.65], [-1.99, 1.99, 17.65], [1.99, 3.98, 18.96], [-1.99, 3.98, 18.96], [0.0, 0.0, 20.51], [0.0, 3.98, 20.51], [0.0, 5.98, 22.06], [0.0, 1.99, 22.06], [1.99, 1.99, 23.36], [-1.99, 1.99, 23.36], [2.03, 3.99, 24.67], [-2.02, 3.97, 24.66], [0.0, 7.97, 26.28], [0.0, 3.98, 26.15], [-0.21, 5.9, 27.81], [0.22, 2.06, 27.81], [2.0, 5.97, 28.35], [-0.22, 2.53, 48.61], [0.23, 5.4, 48.61], [0.0, 7.96, 47.62], [0.0, 3.97, 47.63], [-1.55, 4.28, 46.74], [1.56, 3.67, 46.74], [-0.51, 1.64, 45.78], [0.52, 6.31, 45.78], [-1.99, 5.97, 44.84], [2.0, 5.96, 44.84], [-1.63, 3.42, 43.86], [1.64, 4.52, 43.86], [-0.34, 6.5, 42.94], [0.35, 1.44, 42.93], [0.0, 3.97, 41.96], [0.0, 7.96, 41.97], [2.53, 4.32, 41.0], [-2.52, 3.63, 41.0], [-0.53, 5.62, 40.07], [0.54, 2.33, 40.07], [2.0, 5.97, 39.1], [-1.99, 5.96, 39.1], [2.35, 3.44, 38.14], [-2.33, 4.51, 38.13], [-0.34, 2.51, 37.21], [0.35, 5.43, 37.21], [0.0, 7.96, 36.24], [0.0, 3.97, 36.24], [-1.45, 4.32, 35.27], [1.46, 3.63, 35.27], [-0.52, 1.59, 34.35], [0.53, 6.36, 34.35], [-1.99, 5.97, 33.37], [2.0, 5.97, 33.41], [-1.57, 3.41, 32.44], [1.58, 4.54, 32.44], [-0.4, 6.55, 31.4], [0.41, 1.4, 31.4], [0.0, 3.98, 30.47], [0.0, 7.96, 30.42], [2.39, 4.44, 29.66], [-2.39, 3.52, 29.66]], "largest_force_eV_per_A": 0.051}, "notes_on_the_results": {"known_limit": "Our DFT code often warns that a k-mesh, which is shifted off Γ, lacks the crystal's symmetry. For 107 bulk crystals with that warning, the HSE06 gaps were within 0.1 eV of VASP's. Its effect on the slabs is untested. ", "warnings": ["InGaP₂'s bare levels, and so the dipole, are those of its partly filled plane, and may be far from a real surface's. So may the line-up, where the crystals hardly bond.", "In the slab of SrMoO₄, the elements' potentials have shifted from the bulk's by amounts that differ by 0.47 eV, and their mean places its edges."]}, "run_times": ["structure search with the learned potential PET-MAD and D3 (74 atoms): 226 s on 16 vCPUs (AMD EPYC).", "r²SCAN+rVV10 potentials and edges of a bulk crystal in our DFT code, 2 runs (4 to 12 atoms): 5 to 10 s each on 16 vCPUs (AMD EPYC, Intel Xeon).", "HSE06 band edges of a bulk crystal in our DFT code, 2 runs (4 to 12 atoms): 8 to 11 s each on 16 vCPUs (AMD EPYC).", "r²SCAN+rVV10 relaxation of a slab in our DFT code, 5 runs (32 to 74 atoms): 33 to 355 s each on 16 vCPUs (AMD EPYC, Intel Xeon).", "r²SCAN+rVV10 single point of a slab in our DFT code, 5 runs (32 to 74 atoms): 16 to 88 s each on 16 vCPUs (AMD EPYC, Intel Xeon)."]}